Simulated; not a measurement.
{"material": "Fm-3m Pt(110) on I-42d AgInTe₂(110)", "family": "metals on semiconductors and insulators", "design": {"substrate": "AgInTe2", "film": "Pt", "fit": 1}, "method": "One abrupt interface between two stoichiometric slabs in vacuum, at 0 K, with the film strained to the substrate. Indices are on the axes of each space group's standard setting. Each crystal was relaxed beforehand in r²SCAN+rVV10 in VASP. The learned potential PET-MAD ranked its faces and endings, and with D3 chose the arrangement, and but for magnetic metals and some other magnets set the film's thinning and inner displacements and each slab's far face, which DFT holds as they are. r²SCAN+rVV10 in our DFT code (PAW, 480 eV, dipole correction) relaxed up to 6 Å on each side of the interface, and the same atoms of each slab alone, for up to three pairs of endings. The values are those of the pair with the highest work of separation less the cost of its two cuts, which is the potential's less what the bare slabs gain in DFT. Band edges are those of the unstrained bulk crystals in HSE06, plus any spin–orbit shift from r²SCAN in VASP, lined up by the atoms' potentials in each slab's middle, and followed to the interface along any field there.", "check_against_measurements": {"summary": "The barriers were compared with published measurements on 249 pairs, whatever face was measured and with a pair's two barriers related by its measured gap, and were 0.45 eV off for electrons and 0.53 for holes (root mean square), with the largest misses on wide gaps. Their differences between two substrates under one metal beat predicting none, though for electrons only narrowly without the gaps of over 5 eV, but those between two metals on one substrate didn't: they were 0.44 eV off against 0.38, though 70% of those measured at 0.2 eV or more had the right sign. The works were compared with those of 62 pairs, mostly from liquid drops on ceramics or glass and then raised by 28% (the median by which the solid metals' calculated surface energies exceed their liquids' measured surface tensions), and were 0.76 J/m² too high on average, most of all on nitrides, SiC and diamond, and their differences were worse than predicting none (1.04 against 0.54 J/m²). The dipole is unchecked. Where two metals' barriers were calculated to differ by 0.65 eV or more, the measured difference was typically a third of that, so a ranking of metals is the calculation's, and may not hold in real contacts. The 25 electron barriers that were calculated at 0.6 eV or less, with 1.5 eV or more for holes, were 0.5 eV too low on average. About a fifth of the library was added after this comparison: most of its magnets, ordered alloys and semimetals, every crystal of over 24 atoms, and those with Pr, Nd or a noble gas. Eleven electron barriers with those metals, seven of them Cr's, were then 0.77 eV off, or 0.43 without Cr on BN, which was 2.2 eV too low. Three more were stopped unfinished.", "properties": {"electron barrier": {"bar": "missed, with an error in a change of substrate of 0.63 eV, against a bar of 0.40 and 1.31 for predicting no change", "least_change_taken_as_resolved": "0.65 eV"}, "hole barrier": {"bar": "missed, with an error in a change of substrate of 0.80 eV, against a bar of 0.40 and 1.71 for predicting no change", "least_change_taken_as_resolved": "0.8 eV"}}, "failed": {"a barrier's change between two metals on one substrate": "an error of 0.44 eV, against a bar of 0.40 and 0.38 for predicting no change", "work of separation": "an error in a change of 1.04 J/m², against a bar of 0.45 and 0.54 for predicting no change"}}, "warnings": ["Nothing tests whether the two crystals would react, or whether this interface could be grown. Other faces, endings or oxygen contents can give very different values."], "caution": "Some of these results are doubtful; see the notes after them.", "substrate": {"formula": "AgInTe2", "space_group": "I-42d", "lattice_lengths_A": [6.496, 6.496, 12.691], "face": "(110)", "cells_in_the_ending": 1, "outer_planes_before_relaxing": "AgInTe₂, AgInTe₂ at 2.3 Å", "hse06_gap_eV": 0.8, "r2scan_rvv10_gap_without_spin_orbit_coupling_eV": 0.55, "spin_orbit_coupling_included": true, "bare_ionisation_energy_eV": 5.23, "bare_electron_affinity_eV": 4.44}, "film": {"formula": "Pt", "space_group": "Fm-3m", "lattice_lengths_A": [3.935, 3.935, 3.935], "face": "(110)", "cells_in_the_ending": 1, "outer_planes_before_relaxing": "Pt, Pt at 1.4 Å, Pt at 2.8 Å", "note": "The lattice lengths are the unstrained crystal's, and the bare levels the strained film's.", "bare_work_function_eV": 5.48}, "fit": "11 cells of Pt(110) on 2 of AgInTe₂(110), with [3-3-2] along [1-10], in 116.6 Å² and 179 atoms; the film is strained by −0.5% and −2.8% in the plane and +3.0% along its normal", "values": {"electron_barrier_eV": 0.24, "hole_barrier_eV": 0.55, "work_of_separation_J_per_m2": 2.35, "shortest_distance_across_A": 2.55, "interface_dipole_eV": 0.8}, "standard_errors": {"electron_barrier_eV": 0.2, "hole_barrier_eV": 0.2, "interface_dipole_eV": 0.2}, "definitions": {"electron_barrier_eV": "The substrate's conduction edge less the Fermi level.", "hole_barrier_eV": "The Fermi level less the substrate's valence edge.", "work_of_separation_J_per_m2": "The energy to part the interface into two relaxed slabs, with the film still strained.", "shortest_distance_across_A": "The shortest distance between an atom of the substrate and one of the film.", "interface_dipole_eV": "How far joining raises the film's levels against the substrate's, from where a common vacuum level puts them.", "standard_errors": "Rough allowances for tied endings, a field in a slab, charge in r²SCAN's bands or a semimetal's gap on the k-mesh. They aren't statistical, and leave out the method's own error."}, "search": ["the learned potential PET-MAD, with D3's dispersion, relaxed 32 placings, and has a work of separation of 2.30 J/m² for this one", "AgInTe₂ ends, before relaxing and in one cell of its face, in AgInTe₂, AgInTe₂ at 2.3 Å"], "other_endings": [], "bonding": "shortest distance across 2.55 Å (Pt–Te, the film's atom first); contacts within 1.17 times their covalent radii and 0.7 Å of both atoms' shortest: Pt–Te 14.6 per nm² at 2.55–3.01 Å, Pt–In 8.6 per nm² at 2.64–2.91 Å, Pt–Ag 8.6 per nm² at 2.74–3.03 Å", "structure": {"cell_A": [[5.388, 7.442, 0.0], [-10.28, 7.442, 0.0], [0.0, 0.0, 48.0]], "symbols": "Te Ag In Te Te Ag In Te Te Ag In Te Te Ag In Te Te Ag In Te Te Ag In Te Te Ag In Te Te Ag In Te Te Ag In Te Te Ag In Te Te Ag In Te Te Ag In Te Te Ag In Te Te Ag In Te Te Ag In Te Te Ag In Te Te Ag In Te Te Ag In Te Te Ag In Te Te Ag In Te Pt Pt Pt Pt Pt Pt Pt Pt Pt Pt Pt Pt Pt Pt Pt Pt Pt Pt Pt Pt Pt Pt Pt Pt Pt Pt Pt Pt Pt Pt Pt Pt Pt Pt Pt Pt Pt Pt Pt Pt Pt Pt Pt Pt Pt Pt Pt Pt Pt Pt Pt Pt Pt Pt Pt Pt Pt Pt Pt Pt Pt Pt Pt Pt Pt Pt Pt Pt Pt Pt Pt Pt Pt Pt Pt Pt Pt Pt Pt Pt Pt Pt Pt Pt Pt Pt Pt Pt Pt Pt Pt Pt Pt Pt Pt Pt Pt Pt Pt", "substrate_atoms": 80, "positions_from_the_learned_potential_A": [[-6.42, 10.29, 7.39], [0.92, 7.6, 8.14], [-1.62, 4.16, 8.09], [-1.25, 6.55, 6.89], [2.86, 6.51, 9.72], [-4.61, 14.59, 9.41], [2.59, 3.72, 9.71], [0.02, 2.61, 9.72], [-1.17, 6.5, 11.94], [-1.22, 3.72, 11.96], [-6.36, 7.44, 11.96], [-6.29, 10.25, 11.98], [0.07, 2.81, 14.24], [2.69, 3.72, 14.26], [-10.28, 7.44, 14.26], [2.74, 6.5, 14.28], [-6.31, 10.22, 16.54], [-6.36, 7.44, 16.56], [-1.22, 3.72, 16.56], [-1.15, 6.53, 16.58], [2.77, 6.53, 18.83], [-4.89, 14.88, 18.85], [2.69, 3.72, 18.85], [0.05, 2.77, 18.87], [-1.17, 6.5, 21.13], [-1.22, 3.72, 21.15], [-6.36, 7.44, 21.15], [-6.29, 10.25, 21.17], [0.07, 2.81, 23.43], [2.69, 3.72, 23.45], [-4.89, 14.88, 23.45], [2.74, 6.5, 23.47], [-6.35, 10.16, 25.74], [-6.56, 7.4, 25.77], [-1.14, 3.63, 25.83], [-1.4, 6.5, 25.87], [1.02, 7.15, 28.44], [-5.5, 14.01, 28.13], [-6.22, 11.16, 28.38], [-0.04, 2.22, 28.23], [1.42, 10.29, 7.39], [-6.92, 7.6, 8.14], [-4.07, 11.6, 8.09], [-3.69, 13.99, 6.89], [-4.97, 6.51, 9.72], [-2.17, 7.15, 9.41], [0.14, 11.16, 9.71], [-2.43, 10.05, 9.72], [-3.62, 13.94, 11.94], [-3.67, 11.16, 11.96], [1.47, 7.44, 11.96], [-3.84, 2.81, 11.98], [-2.37, 10.25, 14.24], [0.25, 11.16, 14.26], [-2.45, 7.44, 14.26], [-5.09, 6.5, 14.28], [1.52, 10.22, 16.54], [1.47, 7.44, 16.56], [-3.67, 11.16, 16.56], [-8.98, 6.53, 16.58], [-5.07, 6.53, 18.83], [-2.45, 7.44, 18.85], [0.25, 11.16, 18.85], [-2.4, 10.22, 18.87], [-3.62, 13.94, 21.13], [-3.67, 11.16, 21.15], [1.47, 7.44, 21.15], [-3.84, 2.81, 21.17], [-2.37, 10.25, 23.43], [0.25, 11.16, 23.45], [-2.45, 7.44, 23.45], [-5.09, 6.5, 23.47], [1.62, 10.12, 25.62], [1.18, 7.4, 25.52], [-3.75, 11.16, 25.62], [-3.81, 13.97, 25.88], [-5.01, 5.98, 27.55], [-2.78, 7.68, 28.14], [-3.8, 3.02, 28.39], [-2.45, 10.67, 28.26], [-1.18, 6.33, 41.11], [-3.34, 5.32, 39.86], [-1.72, 3.63, 38.36], [-3.35, 5.32, 36.92], [-1.19, 6.33, 35.51], [-3.37, 5.31, 34.04], [-1.18, 6.32, 32.65], [-3.32, 5.28, 31.04], [-1.08, 6.27, 29.79], [-4.96, 7.01, 41.11], [-7.12, 5.99, 39.86], [-5.5, 4.3, 38.36], [-7.13, 6.0, 36.92], [-4.97, 7.01, 35.51], [-7.11, 5.99, 34.06], [-4.97, 7.01, 32.59], [-7.2, 6.04, 31.17], [-5.0, 7.03, 29.86], [2.07, 2.95, 41.11], [-0.09, 1.93, 39.86], [-8.75, 7.69, 38.36], [-0.1, 1.94, 36.92], [2.06, 2.95, 35.51], [-0.11, 1.94, 34.07], [2.07, 2.95, 32.64], [-0.15, 1.88, 31.28], [1.95, 2.93, 29.77], [-1.72, 3.63, 41.11], [1.51, 10.05, 39.86], [3.13, 8.36, 38.36], [1.51, 10.06, 36.92], [-1.72, 3.63, 35.51], [1.49, 10.07, 34.05], [-1.76, 3.64, 32.61], [1.48, 10.08, 31.15], [-1.61, 3.66, 29.71], [-5.5, 4.3, 41.11], [-2.27, 10.73, 39.86], [-0.65, 9.04, 38.36], [-2.28, 10.73, 36.92], [-5.5, 4.3, 35.51], [-2.27, 10.73, 34.06], [-5.5, 4.34, 32.55], [-2.23, 10.7, 31.24], [-5.77, 4.38, 29.53], [-8.75, 7.68, 41.11], [4.76, 6.67, 39.86], [-3.9, 12.42, 38.36], [4.76, 6.67, 36.92], [-8.75, 7.69, 35.51], [4.75, 6.66, 34.07], [-8.76, 7.68, 32.67], [4.77, 6.62, 31.16], [-8.8, 7.67, 29.79], [3.14, 8.36, 41.11], [0.98, 7.35, 39.86], [2.6, 5.66, 38.36], [0.97, 7.35, 36.92], [3.13, 8.36, 35.51], [0.98, 7.36, 34.05], [3.12, 8.36, 32.64], [1.02, 7.39, 31.22], [3.15, 8.39, 29.57], [-0.65, 9.04, 41.11], [-2.81, 8.02, 39.86], [-1.19, 6.33, 38.36], [-2.81, 8.03, 36.92], [-0.65, 9.04, 35.51], [-2.81, 8.01, 34.06], [-0.65, 9.04, 32.63], [-2.75, 7.98, 31.17], [-0.62, 9.04, 29.54], [-3.9, 12.42, 41.11], [-6.06, 11.41, 39.86], [-4.43, 9.72, 38.36], [-6.06, 11.41, 36.92], [-3.9, 12.42, 35.51], [-6.04, 11.39, 34.07], [-3.9, 12.41, 32.63], [-6.08, 11.37, 31.19], [-3.89, 12.36, 29.7], [2.6, 5.66, 41.11], [0.44, 4.64, 39.86], [2.06, 2.95, 38.36], [0.44, 4.64, 36.92], [2.6, 5.66, 35.51], [0.44, 4.65, 34.07], [2.64, 5.66, 32.63], [0.47, 4.65, 31.25], [2.64, 5.61, 29.7], [-4.43, 9.71, 41.11], [-6.59, 8.7, 39.86], [-4.97, 7.01, 38.36], [-6.59, 8.7, 36.92], [-4.43, 9.72, 35.51], [-6.59, 8.7, 34.07], [-4.43, 9.68, 32.61], [-6.62, 8.72, 31.11], [-4.4, 9.65, 29.7]], "relaxed_positions_A": [[-6.42, 10.29, 7.39], [0.92, 7.6, 8.14], [-1.62, 4.16, 8.09], [-1.25, 6.55, 6.89], [2.86, 6.51, 9.72], [-4.61, 14.59, 9.41], [2.59, 3.72, 9.71], [0.02, 2.61, 9.72], [-1.17, 6.5, 11.94], [-1.22, 3.72, 11.96], [-6.36, 7.44, 11.96], [-6.29, 10.25, 11.98], [0.07, 2.81, 14.24], [2.69, 3.72, 14.26], [-10.28, 7.44, 14.26], [2.74, 6.5, 14.28], [-6.31, 10.22, 16.54], [-6.36, 7.44, 16.56], [-1.22, 3.72, 16.56], [-1.15, 6.53, 16.58], [2.77, 6.53, 18.83], [-4.89, 14.88, 18.85], [2.69, 3.72, 18.85], [0.05, 2.77, 18.87], [-1.17, 6.5, 21.13], [-1.22, 3.72, 21.15], [-6.36, 7.44, 21.15], [-6.29, 10.25, 21.17], [0.07, 2.81, 23.43], [2.69, 3.72, 23.45], [-4.89, 14.88, 23.45], [2.74, 6.5, 23.47], [-6.33, 10.18, 25.73], [-6.57, 7.43, 25.76], [-1.1, 3.63, 25.9], [-1.42, 6.52, 25.87], [1.02, 7.13, 28.47], [-5.49, 14.03, 28.16], [-6.19, 11.18, 28.38], [-0.01, 2.17, 28.29], [1.42, 10.29, 7.39], [-6.92, 7.6, 8.14], [-4.07, 11.6, 8.09], [-3.69, 13.99, 6.89], [-4.97, 6.51, 9.72], [-2.17, 7.15, 9.41], [0.14, 11.16, 9.71], [-2.43, 10.05, 9.72], [-3.62, 13.94, 11.94], [-3.67, 11.16, 11.96], [1.47, 7.44, 11.96], [-3.84, 2.81, 11.98], [-2.37, 10.25, 14.24], [0.25, 11.16, 14.26], [-2.45, 7.44, 14.26], [-5.09, 6.5, 14.28], [1.52, 10.22, 16.54], [1.47, 7.44, 16.56], [-3.67, 11.16, 16.56], [-8.98, 6.53, 16.58], [-5.07, 6.53, 18.83], [-2.45, 7.44, 18.85], [0.25, 11.16, 18.85], [-2.4, 10.22, 18.87], [-3.62, 13.94, 21.13], [-3.67, 11.16, 21.15], [1.47, 7.44, 21.15], [-3.84, 2.81, 21.17], [-2.37, 10.25, 23.43], [0.25, 11.16, 23.45], [-2.45, 7.44, 23.45], [-5.09, 6.5, 23.47], [1.63, 10.13, 25.63], [1.11, 7.45, 25.45], [-3.72, 11.17, 25.65], [-3.82, 13.99, 25.88], [-5.05, 5.97, 27.56], [-2.81, 7.65, 28.17], [-3.81, 2.98, 28.41], [-2.47, 10.65, 28.3], [-1.17, 6.32, 41.11], [-3.33, 5.31, 39.85], [-1.71, 3.62, 38.35], [-3.34, 5.31, 36.91], [-1.18, 6.32, 35.5], [-3.34, 5.3, 34.03], [-1.17, 6.31, 32.66], [-3.3, 5.28, 31.08], [-1.09, 6.28, 29.8], [-4.96, 7.0, 41.11], [-7.12, 5.98, 39.85], [-5.5, 4.29, 38.35], [-7.12, 5.99, 36.91], [-4.96, 7.0, 35.5], [-7.11, 5.98, 34.05], [-4.95, 7.0, 32.62], [-7.18, 6.0, 31.18], [-4.98, 7.01, 29.88], [2.07, 2.94, 41.11], [-0.08, 1.92, 39.85], [-8.74, 7.68, 38.35], [-0.09, 1.93, 36.91], [2.07, 2.94, 35.5], [-0.1, 1.94, 34.08], [2.07, 2.94, 32.66], [-0.14, 1.89, 31.28], [1.99, 2.91, 29.79], [-1.71, 3.61, 41.11], [1.52, 10.04, 39.85], [3.14, 8.35, 38.35], [1.52, 10.04, 36.91], [-1.71, 3.62, 35.5], [1.5, 10.06, 34.06], [-1.74, 3.63, 32.63], [1.49, 10.07, 31.17], [-1.6, 3.67, 29.69], [-5.49, 4.29, 41.11], [-2.26, 10.72, 39.85], [-0.64, 9.03, 38.35], [-2.27, 10.72, 36.91], [-5.5, 4.29, 35.5], [-2.27, 10.72, 34.08], [-5.49, 4.33, 32.58], [-2.23, 10.7, 31.26], [-5.76, 4.37, 29.53], [-8.74, 7.67, 41.11], [4.77, 6.66, 39.85], [-3.89, 12.41, 38.35], [4.76, 6.66, 36.91], [-8.74, 7.68, 35.5], [4.76, 6.66, 34.07], [-8.76, 7.68, 32.68], [4.78, 6.63, 31.16], [-8.77, 7.66, 29.82], [3.14, 8.35, 41.11], [0.98, 7.34, 39.85], [2.61, 5.65, 38.35], [0.98, 7.34, 36.91], [3.14, 8.35, 35.5], [0.99, 7.35, 34.06], [3.13, 8.36, 32.66], [1.02, 7.38, 31.25], [3.15, 8.39, 29.62], [-0.64, 9.03, 41.11], [-2.8, 8.01, 39.85], [-1.18, 6.32, 38.35], [-2.8, 8.01, 36.91], [-0.64, 9.03, 35.5], [-2.79, 8.0, 34.06], [-0.64, 9.04, 32.65], [-2.74, 8.0, 31.18], [-0.62, 9.04, 29.58], [-3.89, 12.41, 41.11], [-6.05, 11.4, 39.85], [-4.43, 9.71, 38.35], [-6.05, 11.4, 36.91], [-3.89, 12.41, 35.5], [-6.03, 11.39, 34.06], [-3.9, 12.4, 32.64], [-6.07, 11.37, 31.21], [-3.89, 12.36, 29.71], [2.61, 5.64, 41.11], [0.45, 4.63, 39.85], [2.07, 2.94, 38.35], [0.45, 4.63, 36.91], [2.61, 5.65, 35.5], [0.45, 4.63, 34.07], [2.63, 5.65, 32.65], [0.48, 4.64, 31.22], [2.64, 5.58, 29.73], [-4.42, 9.7, 41.11], [-6.58, 8.69, 39.85], [-4.96, 7.0, 38.35], [-6.58, 8.69, 36.91], [-4.43, 9.71, 35.5], [-6.58, 8.69, 34.05], [-4.41, 9.67, 32.63], [-6.6, 8.7, 31.16], [-4.43, 9.64, 29.73]], "largest_force_eV_per_A": 0.011}, "notes_on_the_results": {"known_limit": "The crystals have begun to react or mix, which the values include, where atoms have lost at least half of their shortest bonds to their own crystal and are bonded to the other: 1 In of AgInTe₂ (from Te to Pt). Against measurements of liquid metals on crystals with a gap, this method's works of separation did worse than predicting no change. They are those of ideal, clean faces, and can be many times the measured ones, above all on diamond, SiC and nitrides. Our DFT code often warns that a k-mesh, which is shifted off Γ, lacks the crystal's symmetry. For 107 bulk crystals with that warning, the HSE06 gaps were within 0.1 eV of VASP's. Its effect on the slabs is untested.", "warnings": ["The Fermi level has reached r²SCAN's own conduction band, whose carriers hold it back, so the barriers are less sure. The edges are read just behind the relaxed atoms.", "The joined cell has rearranged, moving an atom of Te in AgInTe₂ by 1.9 Å, and another search could end elsewhere."]}, "run_times": ["structure search with the learned potential PET-MAD and D3 (179 atoms): 483 s on 16 vCPUs (AMD EPYC).", "r²SCAN+rVV10 potentials and edges of a bulk crystal in our DFT code (8 atoms): 6 s on 16 vCPUs (AMD EPYC).", "HSE06 band edges of a bulk crystal in our DFT code (8 atoms): 16 s on 16 vCPUs (AMD EPYC).", "r²SCAN+rVV10 relaxation of a slab in our DFT code, 3 runs (80 to 179 atoms): 97 to 885 s each on 16 vCPUs (AMD EPYC, Intel Xeon).", "r²SCAN+rVV10 single point of a slab in our DFT code (179 atoms): 333 s on 60 vCPUs (AMD EPYC).", "r²SCAN+rVV10 single point of a slab in our DFT code, 2 runs (80 to 99 atoms): 133 to 497 s each on 16 vCPUs (AMD EPYC, Intel Xeon)."]}